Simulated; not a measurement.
{"series": "A film of tetragonal (P4₂/nmc) ZrO₂ (100), 8 cation planes thick, at the polar bulk's lattice, between two like electrodes", "what_changes": "both electrodes", "about": "These values are gathered from the members' own records, and the series may have further members that aren't given here. A pair of members is compared in the methods that have both. The methods disagree on it if two put it in opposite orders, each by more than any stated margin, and it's otherwise too close to tell if one is within that margin. Signs are counted likewise. A percentage is null where the mean size is within the margin. Agreement between methods doesn't show that they're right.", "quantities": [{"quantity": "the mean of the two faces' electron barriers, with HSE06's band edges, in eV", "methods_and_checks": ["Each is a shorted, periodic stack at 0 K, relaxed in r²SCAN+rVV10 in VASP from one domain, with interfaces that the learned potential PET-MAD proposed. The other methods are single points on that structure. The electrodes are strained onto the film, by amounts and in cells that can differ between members. An alloy is one ordered arrangement. A stack with an electrode of pure Fe, Co or Ni has collinear spin, and any other has no spin, even if it's magnetic. A barrier is the distance from the Fermi level to the film's band edge, extrapolated to its outermost cations along the straight line of the electrostatic potential at its middle's atoms, whose slope is the field. In a polar (001) fluorite that line is fitted with a tail from each face, which falls to 31% a plane, so its field is the one that the middle would have without the faces' distortions. The values with HSE06's edges are r²SCAN+rVV10's, moved by HSE06's shift of the edge in the film's bulk, so for one bulk their changes are r²SCAN+rVV10's own. These ideal interfaces miss our marks against measured ones, which are rough, oxidised and full of defects. Our 52 barriers with HSE06's edges are a mean of 0.6 eV (28%) off, counting three that we couldn't calculate as wholly wrong, and their changes between electrodes 0.47 eV (94%), with 71% of signs right. In GaN the Fermi level always came out too near the valence band, by up to 1.2 eV. In our own tests, HSE06 in the whole stack differed from its edges alone by a mean of 0.15 eV, and by up to 0.7 (25%). An electrode twice as thick moved two stacks' barriers by up to 0.07 eV (3%), and Quantum ESPRESSO matched VASP's PBEsol barriers to a mean of 0.01 eV (under 1%). Faces of nearly the same energy can have very different barriers, and the search can miss a lower one. Between HfO₂, Hf₀.₅Zr₀.₅O₂ and ZrO₂ on one electrode, beyond the usual shift between those films, 30% of the barriers differed by over 0.25 eV (14% of their mean), and the worst by 2.5 eV, which can reverse the change on switching. So such a difference may come from the face that was found, and not from the film or electrode."], "members": [{"member": "Ir(110)", "note": "Its cell has 80 Å², with an electrode strained by up to 3%. The film is reconstructed at a face, which can move a barrier by several tenths of an eV.", "HSE06's edges on r²SCAN+rVV10's line-up": 2.31}, {"member": "Mo(110)", "note": "Its cell has 80 Å², with an electrode strained by up to 3%.", "HSE06's edges on r²SCAN+rVV10's line-up": 1.31}, {"member": "N-ended TiN(111)", "note": "Its cell has 80 Å², with an electrode strained by up to 2%. The film is reconstructed at a face, which can move a barrier by several tenths of an eV. It has doubts on a distorted electrode.", "HSE06's edges on r²SCAN+rVV10's line-up": 2.2}, {"member": "Ni(001)", "note": "Its cell has 53 Å², with an electrode strained by up to 3%.", "HSE06's edges on r²SCAN+rVV10's line-up": 1.42}, {"member": "O-ended IrO₂(100)", "note": "Its cell has 80 Å², with an electrode strained by up to 4%. The film is reconstructed at a face, which can move a barrier by several tenths of an eV. It has doubts on a change in the film itself.", "HSE06's edges on r²SCAN+rVV10's line-up": 2.88}, {"member": "O-ended RuO₂(100)", "note": "Its cell has 80 Å², with an electrode strained by up to 4%. The film is reconstructed at a face, which can move a barrier by several tenths of an eV. It has doubts on spin and a change in the film itself.", "HSE06's edges on r²SCAN+rVV10's line-up": 3.12}, {"member": "Pt(110)", "note": "Its cell has 80 Å², with an electrode strained by up to 5%. It has doubts on a distorted electrode.", "HSE06's edges on r²SCAN+rVV10's line-up": 2.35}, {"member": "Rh(110)", "note": "Its cell has 80 Å², with an electrode strained by up to 2%. The film is reconstructed at a face, which can move a barrier by several tenths of an eV.", "HSE06's edges on r²SCAN+rVV10's line-up": 2.21}, {"member": "RuAl(110)", "note": "Its cell has 80 Å², with an electrode strained by up to 4%.", "HSE06's edges on r²SCAN+rVV10's line-up": 1.56}, {"member": "Ta-ended TaN(111)", "note": "Its cell has 80 Å², with an electrode strained by up to 2%. It has doubts on a distorted electrode and a band edge that may pin a lower method.", "HSE06's edges on r²SCAN+rVV10's line-up": 0.94}, {"member": "Ti-ended TiN(111)", "note": "Its cell has 80 Å², with an electrode strained by up to 2%. It has doubts on spin, carriers that may spill into the film in r²SCAN+rVV10 and a barrier that electrons in the film probably pin.", "HSE06's edges on r²SCAN+rVV10's line-up": 0.72}, {"member": "W(110)", "note": "Its cell has 80 Å², with an electrode strained by up to 3%.", "HSE06's edges on r²SCAN+rVV10's line-up": 1.33}]}, {"quantity": "the mean of the two faces' electron barriers, in eV", "methods_and_checks": ["Each is a shorted, periodic stack at 0 K, relaxed in r²SCAN+rVV10 in VASP from one domain, with interfaces that the learned potential PET-MAD proposed. The other methods are single points on that structure. The electrodes are strained onto the film, by amounts and in cells that can differ between members. An alloy is one ordered arrangement. A stack with an electrode of pure Fe, Co or Ni has collinear spin, and any other has no spin, even if it's magnetic. A barrier is the distance from the Fermi level to the film's band edge, extrapolated to its outermost cations along the straight line of the electrostatic potential at its middle's atoms, whose slope is the field. In a polar (001) fluorite that line is fitted with a tail from each face, which falls to 31% a plane, so its field is the one that the middle would have without the faces' distortions. These ideal interfaces miss our marks against measured ones, which are rough, oxidised and full of defects. Our 52 barriers with HSE06's edges are a mean of 0.6 eV (28%) off, counting three that we couldn't calculate as wholly wrong, and their changes between electrodes 0.47 eV (94%), with 71% of signs right. In GaN the Fermi level always came out too near the valence band, by up to 1.2 eV. In our own tests, HSE06 in the whole stack differed from its edges alone by a mean of 0.15 eV, and by up to 0.7 (25%). An electrode twice as thick moved two stacks' barriers by up to 0.07 eV (3%), and Quantum ESPRESSO matched VASP's PBEsol barriers to a mean of 0.01 eV (under 1%). Faces of nearly the same energy can have very different barriers, and the search can miss a lower one. Between HfO₂, Hf₀.₅Zr₀.₅O₂ and ZrO₂ on one electrode, beyond the usual shift between those films, 30% of the barriers differed by over 0.25 eV (14% of their mean), and the worst by 2.5 eV, which can reverse the change on switching. So such a difference may come from the face that was found, and not from the film or electrode."], "members": [{"member": "Ir(110)", "note": "Its cell has 80 Å², with an electrode strained by up to 3%. The film is reconstructed at a face, which can move a barrier by several tenths of an eV.", "r²SCAN+rVV10": 1.89, "PBEsol": 1.59, "LDA": 1.54, "RPBE": 1.64, "TASK": 2.23}, {"member": "Mo(110)", "note": "Its cell has 80 Å², with an electrode strained by up to 3%.", "r²SCAN+rVV10": 0.88, "PBEsol": 0.68, "LDA": 0.64, "RPBE": 0.73, "TASK": 1.09}, {"member": "N-ended TiN(111)", "note": "Its cell has 80 Å², with an electrode strained by up to 2%. The film is reconstructed at a face, which can move a barrier by several tenths of an eV. It has doubts on a distorted electrode.", "r²SCAN+rVV10": 1.78, "PBEsol": 1.56, "LDA": 1.54, "RPBE": 1.59, "TASK": 2.06}, {"member": "Ni(001)", "note": "Its cell has 53 Å², with an electrode strained by up to 3%.", "r²SCAN+rVV10": 1.0, "PBEsol": 0.88, "LDA": 0.85, "RPBE": 0.9}, {"member": "O-ended IrO₂(100)", "note": "Its cell has 80 Å², with an electrode strained by up to 4%. The film is reconstructed at a face, which can move a barrier by several tenths of an eV. It has doubts on a change in the film itself.", "r²SCAN+rVV10": 2.46, "PBEsol": 2.01, "LDA": 1.97, "RPBE": 2.1, "TASK": 2.93}, {"member": "O-ended RuO₂(100)", "note": "Its cell has 80 Å², with an electrode strained by up to 4%. The film is reconstructed at a face, which can move a barrier by several tenths of an eV. It has doubts on spin and a change in the film itself.", "r²SCAN+rVV10": 2.69, "PBEsol": 2.25, "LDA": 2.2, "RPBE": 2.35, "TASK": 3.14}, {"member": "Pt(110)", "note": "Its cell has 80 Å², with an electrode strained by up to 5%. It has doubts on a distorted electrode.", "r²SCAN+rVV10": 1.92, "PBEsol": 1.64, "LDA": 1.6, "RPBE": 1.69, "TASK": 2.29}, {"member": "Rh(110)", "note": "Its cell has 80 Å², with an electrode strained by up to 2%. The film is reconstructed at a face, which can move a barrier by several tenths of an eV.", "r²SCAN+rVV10": 1.78, "PBEsol": 1.5, "LDA": 1.47, "RPBE": 1.56, "TASK": 2.09}, {"member": "RuAl(110)", "note": "Its cell has 80 Å², with an electrode strained by up to 4%.", "r²SCAN+rVV10": 1.14, "PBEsol": 0.91, "LDA": 0.85, "RPBE": 0.96, "TASK": 1.41}, {"member": "Ta-ended TaN(111)", "note": "Its cell has 80 Å², with an electrode strained by up to 2%. It has doubts on a distorted electrode and a band edge that may pin a lower method.", "r²SCAN+rVV10": 0.52, "PBEsol": 0.35, "LDA": 0.32, "RPBE": 0.39, "TASK": 0.7}, {"member": "Ti-ended TiN(111)", "note": "Its cell has 80 Å², with an electrode strained by up to 2%. It has doubts on spin, carriers that may spill into the film in r²SCAN+rVV10 and a barrier that electrons in the film probably pin.", "r²SCAN+rVV10": 0.29, "PBEsol": 0.19, "LDA": 0.17, "RPBE": 0.2, "TASK": 0.37}, {"member": "W(110)", "note": "Its cell has 80 Å², with an electrode strained by up to 3%.", "r²SCAN+rVV10": 0.91, "PBEsol": 0.7, "LDA": 0.65, "RPBE": 0.75, "TASK": 1.13}], "agreement": {"margin": 0.05, "all methods": {"on_each_member's_sign": {"agree": 12, "disagree": 0}, "on_each_pair's_order": {"agree": 61, "disagree": 0, "too_close_to_tell": 5}}, "PBEsol against r²SCAN+rVV10": {"on_each_member's_sign": {"agree": 12, "disagree": 0}, "on_each_pair's_order": {"agree": 61, "disagree": 0, "too_close_to_tell": 5}, "mean_difference": -0.25, "mean_absolute_difference_as_percent_of_the_mean_size": 17.4, "mean_absolute_difference_in_changes_between_members_as_percent_of_their_mean_size": 14.0}, "LDA against r²SCAN+rVV10": {"on_each_member's_sign": {"agree": 12, "disagree": 0}, "on_each_pair's_order": {"agree": 61, "disagree": 0, "too_close_to_tell": 5}, "mean_difference": -0.288, "mean_absolute_difference_as_percent_of_the_mean_size": 20.0, "mean_absolute_difference_in_changes_between_members_as_percent_of_their_mean_size": 14.9}, "RPBE against r²SCAN+rVV10": {"on_each_member's_sign": {"agree": 12, "disagree": 0}, "on_each_pair's_order": {"agree": 62, "disagree": 0, "too_close_to_tell": 4}, "mean_difference": -0.2, "mean_absolute_difference_as_percent_of_the_mean_size": 13.9, "mean_absolute_difference_in_changes_between_members_as_percent_of_their_mean_size": 11.1}, "TASK against r²SCAN+rVV10": {"on_each_member's_sign": {"agree": 11, "disagree": 0}, "on_each_pair's_order": {"agree": 52, "disagree": 0, "too_close_to_tell": 3}, "mean_difference": 0.289, "mean_absolute_difference_as_percent_of_the_mean_size": 19.6, "mean_absolute_difference_in_changes_between_members_as_percent_of_their_mean_size": 14.9}}}, {"quantity": "the energy over the polar capacitor's, in meV per formula unit", "methods_and_checks": ["Each is a shorted, periodic stack at 0 K, relaxed in r²SCAN+rVV10 in VASP from one domain, with interfaces that the learned potential PET-MAD proposed. The other methods are single points on that structure. The electrodes are strained onto the film, by amounts and in cells that can differ between members. An alloy is one ordered arrangement. A stack with an electrode of pure Fe, Co or Ni has collinear spin, and any other has no spin, even if it's magnetic. These energies have no measured values to be checked against. Faces of nearly the same energy can have very different barriers, and the search can miss a lower one. Between HfO₂, Hf₀.₅Zr₀.₅O₂ and ZrO₂ on one electrode, beyond the usual shift between those films, 30% of the barriers differed by over 0.25 eV (14% of their mean), and the worst by 2.5 eV, which can reverse the change on switching. So such a difference may come from the face that was found, and not from the film or electrode."], "members": [{"member": "Ir(110)", "note": "Its cell has 80 Å², with an electrode strained by up to 3%. The film is reconstructed at a face, which can move a barrier by several tenths of an eV.", "r²SCAN+rVV10": 39.74, "PBEsol": 36.35, "LDA": 39.03, "RPBE": 19.25}, {"member": "Mo(110)", "note": "Its cell has 80 Å², with an electrode strained by up to 3%.", "r²SCAN+rVV10": 31.63, "PBEsol": 31.2, "LDA": 21.75, "RPBE": 50.54}, {"member": "N-ended TiN(111)", "note": "Its cell has 80 Å², with an electrode strained by up to 2%. The film is reconstructed at a face, which can move a barrier by several tenths of an eV. It has doubts on a distorted electrode.", "r²SCAN+rVV10": 105.84, "PBEsol": 86.54, "LDA": 133.95, "RPBE": -45.76}, {"member": "Ni(001)", "note": "Its cell has 53 Å², with an electrode strained by up to 3%.", "r²SCAN+rVV10": 53.96, "PBEsol": 55.1, "LDA": 49.22, "RPBE": 60.4}, {"member": "Pt(110)", "note": "Its cell has 80 Å², with an electrode strained by up to 5%. It has doubts on a distorted electrode.", "r²SCAN+rVV10": 35.13, "PBEsol": 34.68, "LDA": 35.57, "RPBE": 22.35}, {"member": "Rh(110)", "note": "Its cell has 80 Å², with an electrode strained by up to 2%. The film is reconstructed at a face, which can move a barrier by several tenths of an eV.", "r²SCAN+rVV10": 47.82, "PBEsol": 49.93, "LDA": 54.79, "RPBE": 26.1}, {"member": "RuAl(110)", "note": "Its cell has 80 Å², with an electrode strained by up to 4%.", "r²SCAN+rVV10": 23.46, "PBEsol": 29.17, "LDA": 18.64, "RPBE": 45.54}, {"member": "Ta-ended TaN(111)", "note": "Its cell has 80 Å², with an electrode strained by up to 2%. It has doubts on a distorted electrode and a band edge that may pin a lower method.", "r²SCAN+rVV10": -0.14, "PBEsol": 5.1, "LDA": -4.46, "RPBE": 23.06}, {"member": "Ti-ended TiN(111)", "note": "Its cell has 80 Å², with an electrode strained by up to 2%. It has doubts on spin, carriers that may spill into the film in r²SCAN+rVV10 and a barrier that electrons in the film probably pin.", "r²SCAN+rVV10": -2.45, "PBEsol": 4.35, "LDA": 2.81, "RPBE": 8.13}, {"member": "W(110)", "note": "Its cell has 80 Å², with an electrode strained by up to 3%.", "r²SCAN+rVV10": 45.39, "PBEsol": 43.88, "LDA": 35.18, "RPBE": 65.89}], "agreement": {"margin": 3.0, "all methods": {"on_each_member's_sign": {"agree": 7, "disagree": 2, "too_close_to_tell": 1}, "on_each_pair's_order": {"agree": 20, "disagree": 22, "too_close_to_tell": 3}}, "PBEsol against r²SCAN+rVV10": {"on_each_member's_sign": {"agree": 8, "disagree": 0, "too_close_to_tell": 2}, "on_each_pair's_order": {"agree": 41, "disagree": 0, "too_close_to_tell": 4}, "mean_difference": -0.408, "mean_absolute_difference_as_percent_of_the_mean_size": 12.0, "mean_absolute_difference_in_changes_between_members_as_percent_of_their_mean_size": 22.5}, "LDA against r²SCAN+rVV10": {"on_each_member's_sign": {"agree": 8, "disagree": 0, "too_close_to_tell": 2}, "on_each_pair's_order": {"agree": 40, "disagree": 2, "too_close_to_tell": 3}, "mean_difference": 0.61, "mean_absolute_difference_as_percent_of_the_mean_size": 19.6, "mean_absolute_difference_in_changes_between_members_as_percent_of_their_mean_size": 35.0}, "RPBE against r²SCAN+rVV10": {"on_each_member's_sign": {"agree": 7, "disagree": 1, "too_close_to_tell": 2}, "on_each_pair's_order": {"agree": 24, "disagree": 18, "too_close_to_tell": 3}, "mean_difference": -10.5, "mean_absolute_difference_as_percent_of_the_mean_size": 80.0, "mean_absolute_difference_in_changes_between_members_as_percent_of_their_mean_size": 143.6}}}]}